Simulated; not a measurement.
{"formula": "La2Ru2Al", "space_group": "Cmce", "property": "Bader charges", "method": {"name": "r²SCAN, with Bader's analysis of the density", "program": "our DFT code", "known_error": "In our tests on over 100 crystals, our DFT code's and VASP's mean charges of an element differed by 0.01 e in the median, and by about 0.3 e at most, in perchlorates, where our DFT code's match a calculation with all the electrons."}, "notes": ["A Bader charge is not an oxidation state: in a salt it's usually smaller, and in an alloy it also counts how the atoms share the space.", "Our own script averages the atoms' charges, and gives any maximum of the density on a bond between two like atoms of a non-metal or metalloid to those atoms.", "Electrons between the atoms, as in an electride, count as an atom's unless the density has a maximum there."], "structure": {"cell": {"a": 6.004, "b": 10.694, "c": 6.901}, "sites": [["La", "8f", 0, 0.1575, 0.427], ["Ru", "8e", 0.25, 0.3971, 0.25], ["Al", "4a", 0, 0, 0]], "relaxed_in": "r²SCAN", "starting_structure": "a guess, made by putting other elements into another crystal's structure, and relaxing or resizing it with learned potentials"}, "values": {"mean_charges_e": {"La": 1.17, "Ru": -1.79, "Al": 1.24}, "mean_basin_volumes_Å3": {"La": 22.8, "Ru": 26.6, "Al": 11.9}}, "ground_state": {"method": "r²SCAN", "program": "our DFT code", "energy_above_hull_meV_per_atom": 30, "magnetic_order": "none"}, "run_times": {"this_property": ["Our DFT code, r²SCAN single point with Bader charges (10 atoms, 448 k-points): 56 s on 4 vCPUs (Intel Xeon)."]}}